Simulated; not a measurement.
{"formula": "Zr3Ti2Ir3", "space_group": "P6_3/mcm", "property": "Bader charges", "method": {"name": "r²SCAN, with Bader's analysis of the density", "program": "our DFT code", "known_error": "In our tests on over 100 crystals, our DFT code's and VASP's mean charges of an element differed by 0.01 e in the median, and by about 0.3 e at most, in perchlorates, where our DFT code's match a calculation with all the electrons."}, "notes": ["A Bader charge is not an oxidation state: in a salt it's usually smaller, and in an alloy it also counts how the atoms share the space.", "Our own script averages the atoms' charges, and gives any maximum of the density on a bond between two like atoms of a non-metal or metalloid to those atoms.", "Electrons between the atoms, as in an electride, count as an atom's unless the density has a maximum there.", "The values leave out spin–orbit coupling."], "caution": "The crystal's structure or ground state is in some doubt; see the notes after the results.", "values": {"mean_charges_e": {"Zr": 1.39, "Ti": 1.34, "Ir": -2.28}, "mean_basin_volumes_Å3": {"Zr": 15.5, "Ti": 9.9, "Ir": 25.4}}, "structure": {"cell": {"a": 7.897, "c": 5.285}, "sites": [["Zr", "6g", 0.2477, 0, 0.25], ["Ti", "4d", "1/3", "2/3", 0], ["Ir", "6g", 0.5944, 0, 0.25]], "relaxed_in": "r²SCAN", "starting_structure": "a guess, made by putting other elements into another crystal's structure, and relaxing or resizing it with learned potentials"}, "ground_state": {"method": "r²SCAN", "program": "our DFT code", "energy_above_hull_meV_per_atom": 1, "magnetic_order": "antiferromagnetic", "kind_of_order_is_decided_in_this_method": false}, "notes_on_the_results": {"notes": ["The remaining notes are on the crystal's structure and ground state.", "The magnetic order is undecided, since the lowest states are too close to rank with confidence. DFT often gives a metal weak moments that the real one lacks, so this one's may not be real."]}, "run_times": {"this_property": ["Our DFT code, r²SCAN single point with Bader charges (16 atoms, 490 k-points, spin-polarised): 93 s on 16 vCPUs (AMD EPYC)."]}}